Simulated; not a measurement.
{"series": "PdSi (MnP type) with any excess held in solution", "what_changes": "the composition", "about": "These values are gathered from the members' own records, and the series may have further members that aren't given here. A pair of members is compared in the methods that have both. The methods disagree on it if two put it in opposite orders, each by more than any stated margin, and it's otherwise too close to tell if one is within that margin. Signs are counted likewise. A percentage is null where the mean size is within the margin. Agreement between methods doesn't show that they're right.", "quantities": [{"quantity": "the activation energy for carrying Pd through the bulk, in the direction where it's least, in eV", "methods_and_checks": ["Plane-wave DFT, on the structures of each member's meta-GGA, which began from a learned potential's search. PBEsol and RPBE are single points. An activation energy is the slope of the net transport's Arrhenius plot at 300 °C, with dilute defects in equilibrium, and includes their formation. In a compound a tracer's can be lower. This method missed its lab check. The main method differed from the measured values of 12 energies of vacancies' formation and migration by 12% on average; 5 elements' activation energies of self-diffusion by 3% on average; 5 elements' diffusion coefficients at high temperatures by a factor of 6.9 on average (all too low); 7 tracers' activation energies in compounds by 27% on average (5 too high); and 4 tracers' diffusion coefficients in compounds by a factor of 110 on average (all too low). Those are in Al, Co, Cu, Mo, MoSi2, Ni2Si, Ni3Al, NiAl, TiAl and W, and we found no firm value for Ru, Rh or Ir. Only the compounds' tracers were outside our limits. Compounds were taken as exactly stoichiometric, though a slight excess of one element can move their energies by more than these misses."], "members": [{"member": "0.2 at.% more Si", "note": "For the Pd vacancy: The potential's search left paths untried or unsettled that might be lower. For the Si antisite with a vacancy: The potential's search left paths untried or unsettled that might be lower.", "r²SCAN": 1.19, "PBEsol": 1.51, "RPBE": 1.21}, {"member": "stoichiometric", "note": "For the divacancy: The potential's search left paths untried or unsettled that might be lower.", "r²SCAN": 2.35, "PBEsol": 2.53, "RPBE": 2.11}, {"member": "0.2 at.% more Pd", "note": "For the Pd antisite with a vacancy: The potential's search left paths untried or unsettled that might be lower. On the potential it also had a lower form that was too wide, deep or tangled to be followed.", "r²SCAN": 0.83, "PBEsol": 0.92, "RPBE": 0.75}], "agreement": {"margin": 0.05, "all methods": {"on_each_member's_sign": {"agree": 3, "disagree": 0}, "on_each_pair's_order": {"agree": 3, "disagree": 0}}, "PBEsol against r²SCAN": {"on_each_member's_sign": {"agree": 3, "disagree": 0}, "on_each_pair's_order": {"agree": 3, "disagree": 0}, "mean_difference": 0.197, "mean_absolute_difference_as_percent_of_the_mean_size": 13.5, "mean_absolute_difference_in_changes_between_members_as_percent_of_their_mean_size": 15.1}, "RPBE against r²SCAN": {"on_each_member's_sign": {"agree": 3, "disagree": 0}, "on_each_pair's_order": {"agree": 3, "disagree": 0}, "mean_difference": -0.1, "mean_absolute_difference_as_percent_of_the_mean_size": 7.8, "mean_absolute_difference_in_changes_between_members_as_percent_of_their_mean_size": 17.1}}}, {"quantity": "the activation energy for carrying Si through the bulk, in the direction where it's least, in eV", "methods_and_checks": ["Plane-wave DFT, on the structures of each member's meta-GGA, which began from a learned potential's search. PBEsol and RPBE are single points. An activation energy is the slope of the net transport's Arrhenius plot at 300 °C, with dilute defects in equilibrium, and includes their formation. In a compound a tracer's can be lower. This method missed its lab check. The main method differed from the measured values of 12 energies of vacancies' formation and migration by 12% on average; 5 elements' activation energies of self-diffusion by 3% on average; 5 elements' diffusion coefficients at high temperatures by a factor of 6.9 on average (all too low); 7 tracers' activation energies in compounds by 27% on average (5 too high); and 4 tracers' diffusion coefficients in compounds by a factor of 110 on average (all too low). Those are in Al, Co, Cu, Mo, MoSi2, Ni2Si, Ni3Al, NiAl, TiAl and W, and we found no firm value for Ru, Rh or Ir. Only the compounds' tracers were outside our limits. Compounds were taken as exactly stoichiometric, though a slight excess of one element can move their energies by more than these misses."], "members": [{"member": "0.2 at.% more Si", "note": "For the Pd vacancy: The potential's search left paths untried or unsettled that might be lower. For the Si antisite with a vacancy: The potential's search left paths untried or unsettled that might be lower.", "r²SCAN": 1.17, "PBEsol": 1.35, "RPBE": 1.12}, {"member": "stoichiometric", "note": "For the divacancy: The potential's search left paths untried or unsettled that might be lower.", "r²SCAN": 1.74, "PBEsol": 1.91, "RPBE": 1.59}, {"member": "0.2 at.% more Pd", "note": "For the Pd antisite with a vacancy: The potential's search left paths untried or unsettled that might be lower. On the potential it also had a lower form that was too wide, deep or tangled to be followed.", "r²SCAN": 0.93, "PBEsol": 1.06, "RPBE": 0.84}], "agreement": {"margin": 0.05, "all methods": {"on_each_member's_sign": {"agree": 3, "disagree": 0}, "on_each_pair's_order": {"agree": 3, "disagree": 0}}, "PBEsol against r²SCAN": {"on_each_member's_sign": {"agree": 3, "disagree": 0}, "on_each_pair's_order": {"agree": 3, "disagree": 0}, "mean_difference": 0.16, "mean_absolute_difference_as_percent_of_the_mean_size": 12.5, "mean_absolute_difference_in_changes_between_members_as_percent_of_their_mean_size": 6.2}, "RPBE against r²SCAN": {"on_each_member's_sign": {"agree": 3, "disagree": 0}, "on_each_pair's_order": {"agree": 3, "disagree": 0}, "mean_difference": -0.0967, "mean_absolute_difference_as_percent_of_the_mean_size": 7.6, "mean_absolute_difference_in_changes_between_members_as_percent_of_their_mean_size": 12.3}}}, {"quantity": "the activation energy for carrying whole formula units through the bulk, in the direction where it's least, in eV", "methods_and_checks": ["Plane-wave DFT, on the structures of each member's meta-GGA, which began from a learned potential's search. PBEsol and RPBE are single points. An activation energy is the slope of the net transport's Arrhenius plot at 300 °C, with dilute defects in equilibrium, and includes their formation. In a compound a tracer's can be lower. This method missed its lab check. The main method differed from the measured values of 12 energies of vacancies' formation and migration by 12% on average; 5 elements' activation energies of self-diffusion by 3% on average; 5 elements' diffusion coefficients at high temperatures by a factor of 6.9 on average (all too low); 7 tracers' activation energies in compounds by 27% on average (5 too high); and 4 tracers' diffusion coefficients in compounds by a factor of 110 on average (all too low). Those are in Al, Co, Cu, Mo, MoSi2, Ni2Si, Ni3Al, NiAl, TiAl and W, and we found no firm value for Ru, Rh or Ir. Only the compounds' tracers were outside our limits. Compounds were taken as exactly stoichiometric, though a slight excess of one element can move their energies by more than these misses."], "members": [{"member": "0.2 at.% more Si", "note": "For the Pd vacancy: The potential's search left paths untried or unsettled that might be lower. For the Si antisite with a vacancy: The potential's search left paths untried or unsettled that might be lower.", "r²SCAN": 1.65, "PBEsol": 1.61, "RPBE": 1.48}, {"member": "stoichiometric", "note": "For the divacancy: The potential's search left paths untried or unsettled that might be lower.", "r²SCAN": 2.35, "PBEsol": 2.53, "RPBE": 2.11}, {"member": "0.2 at.% more Pd", "note": "For the Pd antisite with a vacancy: The potential's search left paths untried or unsettled that might be lower. On the potential it also had a lower form that was too wide, deep or tangled to be followed.", "r²SCAN": 0.83, "PBEsol": 0.99, "RPBE": 0.76}], "agreement": {"margin": 0.05, "all methods": {"on_each_member's_sign": {"agree": 3, "disagree": 0}, "on_each_pair's_order": {"agree": 3, "disagree": 0}}, "PBEsol against r²SCAN": {"on_each_member's_sign": {"agree": 3, "disagree": 0}, "on_each_pair's_order": {"agree": 3, "disagree": 0}, "mean_difference": 0.1, "mean_absolute_difference_as_percent_of_the_mean_size": 7.9, "mean_absolute_difference_in_changes_between_members_as_percent_of_their_mean_size": 14.5}, "RPBE against r²SCAN": {"on_each_member's_sign": {"agree": 3, "disagree": 0}, "on_each_pair's_order": {"agree": 3, "disagree": 0}, "mean_difference": -0.16, "mean_absolute_difference_as_percent_of_the_mean_size": 9.9, "mean_absolute_difference_in_changes_between_members_as_percent_of_their_mean_size": 11.2}}}]}